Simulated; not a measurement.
{"film": "amorphous In–Ga–Sn–Zn oxide (In:Ga:Sn:Zn = 2:1:1:2)", "defect": "one H in an oxygen vacancy", "series": "Single H atoms in oxygen vacancies in amorphous In–Ga–Sn–Zn oxide (In:Ga:Sn:Zn = 2:1:1:2), from site to site", "method": "Plane-wave PAW DFT in our DFT code, at the one k-point (¼, ¼, ¼) and at the film's own fixed lattice. r²SCAN found the structures, with the middle of a smooth cutoff at 330 eV in the searches and then at 540 eV. HSE06, DD-PBE0 and HISS are single points at those structures, at 510 eV. DD-PBE0 has 1/ε∞ = 0.259 of exact exchange, by the film's calculated ε∞, and HISS is a double range-separated hybrid. An even number of electrons was relaxed without spin, and then tested for a lower magnetic state in r²SCAN, but in the hybrids only at saddles with a narrow gap. \"HSE06, relaxed\" is no single point, but has each structure converged again in HSE06. At each charge DFT relaxed starting structures about the site, and for a full shell that stayed there a learned potential proposed more. The lowest form at the site was taken, which needn't be the lowest in the cell. Where hops were searched, it then settled, step by step, into any lower minimum that it reaches with its electrons kept, either over less than 0.2 eV or, if that minimum is no hop away, by a way no higher than its lowest hop. Values are for the settled form unless they say otherwise. Only forms with the H on metal were searched, and a hydroxyl beside trapped electrons may lie lower, as one did by 1.1 eV in r²SCAN in a cell of amorphous SnO₂. Further electrons count as the defect's if a metal within 4.2 Å of the H has a good share of them, so their trap may be a new bond beside it. Some starts at −1 moved metals, an O or the H by 1 to 3 Å to make room for one, and how fast such a form arises is unknown. The learned potential followed up only the first round of those starts, and only where that gave a new or lower form. A hop moves an O or H by over 1.5 Å to another site, or changes what an H is bonded to. It keeps any trapped electrons at every minimum and saddle on its way, and in r²SCAN has a barrier back of at least 0.15 eV. Its barrier is r²SCAN's highest saddle over the start, with no zero-point energy or correction for images. Where it has several, those within 0.1 eV of that one were tested too, and some lower ones, as where its prefactor is large. Its rate adds the waiting time over any of them that lengthens the wait by a quarter or more in some method. An untested one may still be the slowest. A rate is along that one way, and counts no time in any minimum but the start. A hop's end may fall further. A single hop may be undone, so these aren't the activation energies of diffusion. Climbing-image nudged elastic bands (NEBs) ran towards the likeliest neighbouring minima. A saddle was sought at each hump, and any that converged was relaxed down both sides, until saddles, or NEBs with no hump, joined the two ends, or a few rounds had run. The lowest hops found are given, with each sort of end in turn. Rates are from harmonic transition-state theory with quantum modes and no thermal expansion, times Skodje and Truhlar's tunnelling factor for a parabolic barrier. A prefactor is one saddle's rate divided by exp(−barrier/kT), so it includes the zero-point energy, which the barrier leaves out. Every method's rate has r²SCAN's prefactor, in which any other mode within 15 cm⁻¹ of zero counts as 15. The modes are the whole cell's, at the lower cutoff. Structures and charges are r²SCAN's. A metal counts as bonded to O and to H within 2.65 and 2.45 Å for In, 2.35 and 2.2 Å for Ga, 2.6 and 2.35 Å for Sn and 2.5 and 2.25 Å for Zn. A bond to O is broken or made if it passes that by 0.15 Å on both sides. Coordinates are in Å from the O, the vacant site, the H or the middle of two H.", "film's_making": "The film is modelled by 6 cubic and periodic cells of 145 atoms, with no surface and no hydrogen of their own. They're fully oxidised (In at +3, Ga at +3, Sn at +4, Zn at +2), so no cation dopes them, and they have no carriers. A learned potential cooled each from a melt, at 30 K/ps from 1,900 to 700 K, at no pressure. Its cations began mixed at random, and cells so small can't show whether they would separate. 1 more of this film's cells was dropped for beginning to crystallise. r²SCAN relaxed the cells to zero pressure, though a cube keeps a shear stress, mostly of 1 to 2 GPa, and aged them: it put a vacancy (neutral, and +2) or a proton at each O, or a hydride beside each metal atom, relaxed, undid that and relaxed again, and kept forms that were over 0.04 eV lower with no O–O or metal–metal bond. A wider search can still find lower ones. A sputtered or ALD film isn't made so, and its structure may differ.", "known_errors": "A random sample of defects was repeated, across some tens of amorphous oxides of In or Sn with various other cations. At the same structures, 55 r²SCAN barriers differed in VASP by 0.04 eV (root mean square; 5% of their mean). Against the RPA at the same structures, 227 barriers differed by 14% of their mean in r²SCAN, 8% in HSE06, 7% in DD-PBE0 and 18% in HISS (root mean squares). On average r²SCAN's were 7% lower, and HISS's 7% higher. The following tests are of the same methods in amorphous In–Ga–Zn oxides, and not in this film. At 34 sites r²SCAN's search was repeated with twice the effort and another seed. Of their 50 lowest barriers, 37 stayed within 0.05 eV. The rest moved by a median of 24%, and three several-fold, mostly as the defect began in another form. At the full cutoff and with opposite finite differences, 12 hops' r²SCAN prefactors moved by 0.08 of a decade (root mean square; 20%), but the harmonic approximation itself wasn't tested. Converged again in cells eight times as large, in r²SCAN at the lower cutoff, 61 barriers moved by 0.10 eV (root mean square; 12% of their mean), and most where the defect rearranges the film widely. Nine more had saddles whose filled level lay over r²SCAN's conduction edge or within 0.3 eV of it, and at least four of those ionised. Even with their electrons kept at the defect, the nine fell by 25% on average (17% in HSE06 at those structures), and two by over 75%.", "lab_check": "Nothing that this method gives for defects in this film has been checked against measurements. Against six measured amorphous oxides with Sn or Mg, HSE06's gaps were on average 31% too narrow, and HISS's and DD-PBE0's 12 and 15% off (root mean squares). What follows is of the same method in oxides of In, Ga and Zn alone. We found no measured barrier or rate that is known to be this defect's, so these values are unchecked. Models of films' anneals and transistors' drift that were built on like calculations have missed their tests against measurements.", "cell": {"atoms": "In20 Ga10 Sn10 Zn20 O85", "side_Å": 12.06, "film's_density_g/cm³": 6.36}, "site": "cell 2, site 86 (In2Ga), an O that was chosen at random, apart from its cell's others", "charges": [{"charge": "+1", "start": {"vacant_O_site_in_the_perfect_film": {"its_metals_(and_how_many_O_each_has)": "Ga at 1.83 Å (4 O), In at 2.03 Å (6 O), In at 2.10 Å (6 O)", "Bader_charge_e": -1.32, "electron's_potential_energy_over_the_mean_at_O_eV": -0.07}, "hydrogen_is": "H on metal", "hydrogen": [{"nearest_O_Å": 2.659, "its_metals": "Ga at 1.70 Å (3 O), In at 1.97 Å (5 O), In at 2.25 Å (5 O)", "Bader_charge_e": -0.5}]}, "search": "36 relaxations at neighbouring places, 26 NEBs and 39 saddles", "hops": [{"hop": "from H on metal to a hydroxyl", "saddles_on_the_way": 1, "H_moves_Å": [2.17], "film's_change": {"furthest_move": "In by 0.50 Å", "bonds_broken": "1 In–O"}, "saddle": {"its_unstable_mode_moves_most": "H", "hydrogen": [{"nearest_O_Å": 1.48, "its_metals": "In at 1.90 Å (4 O), Ga at 1.90 Å (3 O)", "Bader_charge_e": -0.11}], "atoms_within_3.5_Å_of_the_moving_H_xyz": "H 0.00 0.00 0.00; O -0.85 1.15 -0.38; In 0.94 0.43 1.59; Ga -0.15 -1.89 0.15; O -1.87 -1.55 0.31; In -0.02 1.20 -2.38; In -2.82 0.31 -0.12; O 1.24 -0.63 -2.59; O -0.50 -0.05 3.12; O 0.67 -2.92 -1.14; O 2.95 1.20 0.55; In 2.51 -1.71 -1.23; Zn -0.98 3.13 -0.05; O 0.15 -2.93 1.68; O 1.89 2.05 -1.91", "imaginary_wavenumber_cm⁻¹": 1212}, "end": {"hydrogen_is": "a hydroxyl", "hydrogen": [{"nearest_O_Å": 0.974, "next_O_Å": 2.54, "between_those_O_Å": 2.93, "nearest_O's_metals": "Zn at 2.03 Å (5 O), In at 2.19 Å (5 O), In at 2.23 Å (6 O)", "Bader_charge_e": 0.51}], "trapped_electrons": {"in_a_bond_or_lone_pair_whose_level_is_mixed_with_r²SCAN's_highest_valence_state,_or_lies_under_it": "In with 4 O (and gains 0.70 e), Ga with 3 O (and gains 0.50 e)", "closest_of_those_metals": "In–Ga at 2.71 Å, against 3.32 in the perfect film"}}, "end_over_the_start_eV": {"r²SCAN": 0.24, "HSE06": 0.01, "DD-PBE0": 0.01, "HISS": 0.01, "HSE06, relaxed": 0.0}, "barrier_eV": {"r²SCAN": 1.26, "HSE06": 1.18, "DD-PBE0": 1.2, "HISS": 1.3, "HSE06, relaxed": 1.18}, "barrier's_range_across_methods": {"eV": 0.12, "percent_of_their_mean": 10}, "zero-point_change_eV": -0.05, "rates": {"100 °C": {"prefactor_THz": 160.0, "log10_of_the_rate_per_second": {"r²SCAN": -2.9, "HSE06": -1.8, "DD-PBE0": -2.0, "HISS": -3.4, "HSE06, relaxed": -1.7}, "range_in_decades": 1.7, "H's_rate_over_D's": 3.6}, "250 °C": {"prefactor_THz": 65.0, "log10_of_the_rate_per_second": {"r²SCAN": 1.6, "HSE06": 2.4, "DD-PBE0": 2.3, "HISS": 1.3, "HSE06, relaxed": 2.5}, "range_in_decades": 1.2, "H's_rate_over_D's": 2.1}, "400 °C": {"prefactor_THz": 47.0, "log10_of_the_rate_per_second": {"r²SCAN": 4.2, "HSE06": 4.8, "DD-PBE0": 4.7, "HISS": 3.9, "HSE06, relaxed": 4.9}, "range_in_decades": 0.9, "H's_rate_over_D's": 1.8}}}, {"hop": "from H on metal to a hydroxyl", "saddles_on_the_way": 1, "H_moves_Å": [2.45], "film's_change": {"furthest_move": "O by 0.48 Å"}, "saddle": {"its_unstable_mode_moves_most": "H", "hydrogen": [{"nearest_O_Å": 1.429, "next_O_Å": 2.48, "between_those_O_Å": 2.71, "nearest_O's_metals": "Ga at 1.94 Å (5 O), In at 2.16 Å (5 O), In at 2.39 Å (4 O)", "its_metals": "In at 1.99 Å (4 O), Ga at 2.06 Å (3 O), In at 2.39 Å (5 O)", "Bader_charge_e": -0.08}], "atoms_within_3.5_Å_of_the_moving_H_xyz": "H 0.00 0.00 0.00; O 0.75 0.30 1.18; In -1.17 1.53 0.48; Ga -1.57 -1.07 -0.78; In 0.64 -1.85 1.37; O 1.82 -1.64 -0.38; In 0.88 -0.92 -2.15; O 1.51 2.15 -0.52; O -1.44 -2.19 0.73; Ga 2.42 1.26 0.99; O -2.21 0.78 2.14; O -0.95 -2.18 -2.12; O -2.37 2.07 -1.21; O -0.27 3.12 1.41; O -0.49 -1.36 3.12; O -3.30 -0.65 -0.70; Zn -2.33 -1.15 2.28", "imaginary_wavenumber_cm⁻¹": 1422}, "end": {"hydrogen_is": "a hydroxyl", "hydrogen": [{"nearest_O_Å": 0.998, "next_O_Å": 1.58, "between_those_O_Å": 2.51, "nearest_O's_metals": "Ga at 1.93 Å (5 O), In at 2.43 Å (5 O), In at 2.46 Å (4 O)", "Bader_charge_e": 0.6}], "trapped_electrons": {"of_the_highest_filled_level": "Ga with 3 O has 11% (and gains 0.60 e), In with 4 O has 11% (and gains 0.53 e)", "closest_of_those_metals": "Ga–In at 2.66 Å, against 3.32 in the perfect film"}}, "end_over_the_start_eV": {"r²SCAN": 0.02, "HSE06": -0.15, "DD-PBE0": -0.14, "HISS": -0.07, "HSE06, relaxed": -0.15}, "barrier_eV": {"r²SCAN": 1.4, "HSE06": 1.35, "DD-PBE0": 1.37, "HISS": 1.53, "HSE06, relaxed": 1.36}, "barrier's_range_across_methods": {"eV": 0.17, "percent_of_their_mean": 12}, "zero-point_change_eV": -0.05, "rates": {"100 °C": {"prefactor_THz": 350.0, "log10_of_the_rate_per_second": {"r²SCAN": -4.3, "HSE06": -3.7, "DD-PBE0": -3.9, "HISS": -6.1, "HSE06, relaxed": -3.8}, "range_in_decades": 2.3, "H's_rate_over_D's": 6.0}, "250 °C": {"prefactor_THz": 84.0, "log10_of_the_rate_per_second": {"r²SCAN": 0.5, "HSE06": 0.9, "DD-PBE0": 0.7, "HISS": -0.8, "HSE06, relaxed": 0.9}, "range_in_decades": 1.7, "H's_rate_over_D's": 2.4}, "400 °C": {"prefactor_THz": 55.0, "log10_of_the_rate_per_second": {"r²SCAN": 3.3, "HSE06": 3.6, "DD-PBE0": 3.5, "HISS": 2.3, "HSE06, relaxed": 3.6}, "range_in_decades": 1.3, "H's_rate_over_D's": 1.9}}}, {"hop": "H moves among the metals", "saddles_on_the_way": 1, "H_moves_Å": [3.7], "film's_change": {"furthest_move": "O by 1.15 Å", "move_over_0.5_Å": "1 O and 1 Ga", "bonds_broken": "1 Zn–O", "bonds_made": "1 In–O"}, "saddle": {"its_unstable_mode_moves_most": "H", "hydrogen": [{"nearest_O_Å": 2.224, "its_metals": "Ga at 1.58 Å (3 O)", "Bader_charge_e": -0.35}], "atoms_within_3.5_Å_of_the_moving_H_xyz": "H 0.00 0.00 0.00; Ga 0.88 -0.36 1.26; O 0.18 -0.73 -2.09; Zn -1.98 0.24 -1.32; O -0.31 0.57 2.38; Zn -1.83 -0.81 1.49; O -1.94 -1.57 -0.52; O 2.28 -1.11 0.28; O -2.50 0.82 0.62; Zn 2.02 -0.59 -1.75; In -1.23 2.26 1.48; O -0.39 2.58 -1.62; O 2.71 1.24 -1.14; In -0.76 -2.58 -1.99; O 0.86 3.04 1.29; O 1.57 -1.05 2.92", "imaginary_wavenumber_cm⁻¹": 239}, "end": {"hydrogen_is": "H on metal", "hydrogen": [{"nearest_O_Å": 2.404, "its_metals": "Ga at 1.55 Å (3 O), Zn at 1.76 Å (3 O)", "Bader_charge_e": -0.41}]}, "end_over_the_start_eV": {"r²SCAN": 0.7, "HSE06": 0.73, "DD-PBE0": 0.72, "HISS": 0.7, "HSE06, relaxed": 0.72}, "barrier_eV": {"r²SCAN": 1.91, "HSE06": 2.02, "DD-PBE0": 2.03, "HISS": 2.25, "HSE06, relaxed": 2.02}, "barrier's_range_across_methods": {"eV": 0.34, "percent_of_their_mean": 17}, "zero-point_change_eV": -0.07, "rates": {"100 °C": {"prefactor_THz": 500.0, "log10_of_the_rate_per_second": {"r²SCAN": -11.1, "HSE06": -12.5, "DD-PBE0": -12.7, "HISS": -15.7, "HSE06, relaxed": -12.5}, "range_in_decades": 4.6, "H's_rate_over_D's": 1.3}, "250 °C": {"prefactor_THz": 410.0, "log10_of_the_rate_per_second": {"r²SCAN": -3.8, "HSE06": -4.8, "DD-PBE0": -4.9, "HISS": -7.1, "HSE06, relaxed": -4.8}, "range_in_decades": 3.3, "H's_rate_over_D's": 1.2}, "400 °C": {"prefactor_THz": 380.0, "log10_of_the_rate_per_second": {"r²SCAN": 0.3, "HSE06": -0.5, "DD-PBE0": -0.6, "HISS": -2.3, "HSE06, relaxed": -0.5}, "range_in_decades": 2.6, "H's_rate_over_D's": 1.2}}}]}], "note_on_the_runs": "A run of rough relaxations has up to four, with the time of all and the steps of the longest.", "run_times": ["rough r²SCAN relaxations of a search, in our DFT code, 9 runs (145 atoms): 300 to 725 s each on 4 vCPUs (AMD EPYC, Intel Xeon).", "rough r²SCAN bands, with their saddles and descents, in our DFT code, 26 runs (145 atoms): 564 to 7,048 s each on 4 vCPUs (AMD EPYC, AMD EPYC 9755, Intel Xeon).", "r²SCAN saddle search and single point, in our DFT code, 3 runs (145 atoms): 453 to 788 s each on 8 vCPUs (Intel Xeon).", "single points in HSE06, DD-PBE0, HISS, with the search for lower states, in our DFT code, 6 runs (145 atoms): 37 to 47 s each on one H100.", "HSE06 saddle search and single point, in our DFT code, 3 runs (145 atoms): 27 to 28 s each on one H100.", "r²SCAN relaxation and single point, in our DFT code, 3 runs (145 atoms): 446 to 781 s each on 8 vCPUs (Intel Xeon).", "HSE06 relaxation and single point, in our DFT code, 3 runs (145 atoms): 22 to 23 s each on one H100.", "the whole cell's rough r²SCAN force constants, by finite differences, in our DFT code, 4 runs (145 atoms): 138 to 165 s each on one H100."]}